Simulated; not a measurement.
{"material": "P-3m1 Hf₂N₂S(0001) on Fm-3m K₂PdCl₆(111)", "family": "junctions of semiconductors and insulators", "design": {"substrate": "K2PdCl6", "film": "Hf2N2S", "fit": 1}, "method": "One abrupt interface between two stoichiometric slabs in vacuum, at 0 K, with the film strained to the substrate. Indices are on the axes of each space group's standard setting. Each crystal was relaxed beforehand in r²SCAN+rVV10 in VASP. The learned potential PET-MAD ranked its faces and endings, and with D3 chose the arrangement, and but for magnetic metals and some other magnets set the film's thinning and inner displacements and each slab's far face, which DFT holds as they are. r²SCAN+rVV10 in our DFT code (PAW, 480 eV, dipole correction) relaxed up to 6 Å on each side of the interface, and the same atoms of each slab alone, for up to three pairs of endings. The values are those of the pair with the highest work of separation less the cost of its two cuts, which is the potential's less what the bare slabs gain in DFT. Band edges are those of the unstrained bulk crystals in HSE06, plus any spin–orbit shift from r²SCAN in VASP, lined up by the atoms' potentials in each slab's middle, and followed to the interface along any field there.", "check_against_measurements": {"summary": "The valence offsets were compared with published measurements on 103 pairs, whatever face was measured, and the conduction offsets on 40, many of them derived from measured gaps. They were 0.91 and 0.93 eV off (root mean square). Half of the valence offsets were within 0.38 eV, but 19 missed by over 1 eV, and the worst by 3.9 eV. Sorted afterwards, those with a face that is said to be made neutral by a partly filled plane, or with a warning of a field, did no better than predicting no change, and those with a gap of over 6 eV were about 1.2 eV off. The work and the dipole are unchecked. About a fifth of the library was added after this comparison: most of its magnets, ordered alloys and semimetals, every crystal of over 24 atoms, and those with Pr, Nd or a noble gas.", "properties": {"valence offset": {"bar": "missed, with a mean error in a change of 0.92 eV, against a bar of 0.35 and 1.76 for predicting no change", "least_change_taken_as_resolved": "0.95 eV"}, "conduction offset": {"bar": "missed, with a mean error in a change of 0.70 eV, against a bar of 0.35 and 1.42 for predicting no change", "least_change_taken_as_resolved": "0.95 eV"}}}, "known_limit": "Our DFT code often warns that a k-mesh, which is shifted off Γ, lacks the crystal's symmetry. For 107 bulk crystals with that warning, the HSE06 gaps were within 0.1 eV of VASP's. Its effect on the slabs is untested.", "warnings": ["Nothing tests how far the two crystals would react in time, or whether this interface could be grown. Other faces, endings or oxygen contents can give very different values."], "caution": "Some of these results are doubtful; see the notes after them.", "substrate": {"formula": "K2PdCl6", "space_group": "Fm-3m", "lattice_lengths_A": [9.62, 9.62, 9.62], "face": "(111)", "cells_in_the_ending": 1, "outer_planes_before_relaxing": "KCl₃, Pd at 1.4 Å, KCl₃ at 2.7 Å", "on_the_relaxed_bare_face": "each element's outermost atom lies at a depth of 0.0 Å for Cl, 0.2 Å for K and 1.3 Å for Pd", "hse06_gap_eV": 2.14, "r2scan_rvv10_gap_without_spin_orbit_coupling_eV": 1.23, "spin_orbit_coupling_included": true, "bare_ionisation_energy_eV": 7.71, "bare_electron_affinity_eV": 5.58}, "film": {"formula": "Hf2N2S", "space_group": "P-3m1", "lattice_lengths_A": [3.571, 3.571, 6.394], "face": "(0001)", "cells_in_the_ending": 1, "outer_planes_before_relaxing": "N, Hf at 0.4 Å, S at 2.3 Å", "on_the_relaxed_bare_face": "each element's outermost atom lies at a depth of 0.0 Å for N, 0.6 Å for Hf and 2.5 Å for S", "note": "The lattice lengths are the unstrained crystal's, and the bare levels the strained film's.", "hse06_gap_eV": 1.75, "r2scan_rvv10_gap_without_spin_orbit_coupling_eV": 1.18, "spin_orbit_coupling_included": true, "bare_ionisation_energy_eV": 6.15, "bare_electron_affinity_eV": 4.4}, "fit": "4 cells of Hf₂N₂S(0001) on 1 of K₂PdCl₆(111), with [2-1-10] along [10-1], in 40.1 Å² and 116 atoms; the film is strained by −4.8% and −4.8% in the plane and +3.6% along its normal", "values": {"valence_offset_eV": 1.74, "conduction_offset_eV": 1.35, "work_of_separation_J_per_m2": 0.43, "shortest_distance_across_A": 2.93, "interface_dipole_eV": 0.18, "alignment": "staggered (type II), with the lower conduction edge in K₂PdCl₆ and the higher valence edge in Hf₂N₂S"}, "standard_errors": {"valence_offset_eV": 0.2, "conduction_offset_eV": 0.2, "interface_dipole_eV": 0.2}, "definitions": {"valence_offset_eV": "The film's valence edge less the substrate's.", "conduction_offset_eV": "The film's conduction edge less the substrate's.", "work_of_separation_J_per_m2": "The energy to part the interface into two relaxed slabs, with the film still strained.", "shortest_distance_across_A": "The shortest distance between an atom of the substrate and one of the film.", "interface_dipole_eV": "How far joining raises the film's levels against the substrate's, from where a common vacuum level puts them.", "standard_errors": "Rough allowances for tied endings, a field in a slab, charge in r²SCAN's bands or a semimetal's gap on the k-mesh. They aren't statistical, and leave out the method's own error."}, "search": ["the learned potential PET-MAD, with D3's dispersion, relaxed 32 placings, and has a work of separation of 0.56 J/m² for this one", "K₂PdCl₆ ends, before relaxing and in one cell of its face, in KCl₃, Pd at 1.4 Å, KCl₃ at 2.7 Å", "Hf₂N₂S ends, before relaxing and in one cell of its face, in N, Hf at 0.4 Å, S at 2.3 Å"], "other_endings": [], "bonding": "shortest distance across 2.93 Å (Hf–Cl, the film's atom first); contacts within 1.17 times their covalent radii and 0.7 Å of both atoms' shortest: Hf–Cl 7.5 per nm² at 2.93–2.94 Å, Hf–K 2.5 per nm² at 3.44 Å", "structure": {"cell_A": [[6.802, 0.0, 0.0], [-3.401, 5.891, 0.0], [0.0, 0.0, 60.48]], "symbols": "K Cl Cl Cl Pd Cl Cl Cl K K Cl Cl Cl Pd Cl Cl Cl K K Cl Cl Cl Pd Cl Cl Cl K K Cl Cl Cl Pd Cl Cl Cl K N Hf S Hf N N Hf S Hf N N Hf S Hf N N Hf S Hf N N Hf S Hf N N Hf S Hf N N Hf S Hf N N Hf S Hf N N Hf S Hf N N Hf S Hf N N Hf S Hf N N Hf S Hf N N Hf S Hf N N Hf S Hf N N Hf S Hf N N Hf S Hf N", "substrate_atoms": 36, "positions_from_the_learned_potential_A": [[0.01, 3.92, 7.09], [5.16, 0.95, 6.89], [3.4, 3.99, 6.89], [1.65, 0.95, 6.89], [-3.39, 5.89, 8.21], [-1.77, 4.95, 9.58], [0.0, 1.88, 9.58], [1.78, 4.95, 9.58], [3.41, 1.96, 9.67], [-3.4, 5.89, 12.45], [1.76, 2.91, 12.5], [3.4, 0.07, 12.5], [5.04, 2.91, 12.5], [3.4, 1.96, 13.84], [5.04, 1.02, 15.18], [3.4, 3.86, 15.18], [1.76, 1.02, 15.18], [-0.0, 3.93, 15.23], [3.4, 1.96, 18.0], [-1.64, 4.88, 18.05], [-0.0, 2.03, 18.05], [1.64, 4.88, 18.05], [-0.0, 3.93, 19.39], [1.64, 2.98, 20.73], [-0.0, 5.82, 20.73], [-1.64, 2.98, 20.73], [-3.4, 5.89, 20.78], [-0.0, 3.93, 23.4], [5.17, 0.96, 23.65], [3.4, 4.02, 23.65], [1.64, 0.95, 23.65], [0.0, 0.01, 25.04], [-1.68, 4.91, 26.36], [0.0, 2.0, 26.35], [1.67, 4.92, 26.35], [3.39, 1.98, 26.02], [1.7, 4.93, 53.59], [-0.0, 3.95, 52.96], [3.4, 0.02, 51.04], [1.7, 4.93, 49.13], [-0.0, 3.94, 48.6], [1.7, 4.92, 46.87], [-0.0, 3.94, 46.35], [3.4, 0.02, 44.42], [1.7, 4.93, 42.5], [-0.0, 3.94, 41.98], [1.7, 4.92, 40.24], [-0.0, 3.94, 39.72], [3.4, 0.02, 37.8], [1.7, 4.93, 35.88], [-0.0, 3.94, 35.36], [1.71, 4.93, 33.65], [-0.0, 3.94, 33.11], [0.0, 5.86, 31.23], [1.71, 4.94, 29.15], [0.0, 3.95, 28.69], [-1.7, 4.93, 53.59], [3.4, 3.95, 52.96], [0.0, 0.02, 51.04], [-1.7, 4.93, 49.13], [3.4, 3.94, 48.6], [-1.7, 4.92, 46.87], [3.4, 3.94, 46.35], [-0.0, 0.02, 44.42], [-1.7, 4.93, 42.5], [3.4, 3.94, 41.98], [-1.7, 4.92, 40.24], [3.4, 3.94, 39.72], [-0.0, 0.02, 37.8], [-1.7, 4.93, 35.88], [3.4, 3.94, 35.36], [-1.71, 4.93, 33.65], [3.4, 3.95, 33.08], [0.0, 0.01, 31.17], [-1.71, 4.94, 29.14], [3.4, 3.87, 28.73], [3.4, 1.98, 53.59], [1.7, 1.0, 52.96], [1.7, 2.96, 51.04], [3.4, 1.98, 49.13], [1.7, 1.0, 48.6], [3.4, 1.98, 46.87], [1.7, 1.0, 46.35], [1.7, 2.96, 44.42], [3.4, 1.98, 42.5], [1.7, 1.0, 41.98], [3.4, 1.98, 40.24], [1.7, 1.0, 39.72], [1.7, 2.96, 37.8], [3.4, 1.98, 35.88], [1.7, 1.0, 35.36], [3.4, 1.98, 33.64], [1.7, 1.0, 33.08], [1.66, 2.98, 31.24], [3.4, 1.98, 29.52], [1.77, 1.04, 28.73], [-0.0, 1.98, 53.59], [5.1, 1.0, 52.96], [-1.7, 2.96, 51.04], [-0.0, 1.98, 49.13], [5.1, 1.0, 48.6], [-0.0, 1.98, 46.87], [5.1, 1.0, 46.35], [-1.7, 2.96, 44.42], [-0.0, 1.98, 42.5], [5.1, 1.0, 41.98], [-0.0, 1.98, 40.24], [5.1, 1.0, 39.72], [-1.7, 2.96, 37.8], [-0.0, 1.98, 35.88], [5.1, 1.0, 35.36], [-0.0, 1.97, 33.65], [5.1, 1.0, 33.08], [-1.66, 2.99, 31.24], [0.0, 1.97, 29.14], [5.03, 1.04, 28.73]], "relaxed_positions_A": [[0.01, 3.92, 7.09], [5.16, 0.95, 6.89], [3.4, 3.99, 6.89], [1.65, 0.95, 6.89], [-3.39, 5.89, 8.21], [-1.77, 4.95, 9.58], [0.0, 1.88, 9.58], [1.78, 4.95, 9.58], [3.41, 1.96, 9.67], [-3.4, 5.89, 12.45], [1.76, 2.91, 12.5], [3.4, 0.07, 12.5], [5.04, 2.91, 12.5], [3.4, 1.96, 13.84], [5.04, 1.02, 15.18], [3.4, 3.86, 15.18], [1.76, 1.02, 15.18], [0.0, 3.93, 15.23], [3.4, 1.96, 18.0], [-1.64, 4.88, 18.05], [0.0, 2.03, 18.05], [1.64, 4.88, 18.05], [0.0, 3.93, 19.39], [1.64, 2.98, 20.73], [0.0, 5.82, 20.73], [-1.64, 2.98, 20.73], [-3.4, 5.89, 20.78], [0.0, 3.93, 23.45], [5.17, 0.95, 23.61], [3.4, 4.01, 23.61], [1.64, 0.95, 23.61], [0.0, 0.01, 24.98], [-1.69, 4.92, 26.27], [0.0, 1.98, 26.26], [1.69, 4.92, 26.27], [3.4, 1.98, 26.05], [1.7, 4.93, 53.64], [-0.0, 3.95, 53.0], [3.4, 0.02, 51.08], [1.7, 4.93, 49.17], [-0.0, 3.94, 48.64], [1.7, 4.93, 46.91], [0.0, 3.94, 46.39], [3.4, 0.02, 44.47], [1.7, 4.93, 42.54], [-0.0, 3.94, 42.02], [1.7, 4.93, 40.28], [0.0, 3.94, 39.77], [3.4, 0.02, 37.84], [1.7, 4.93, 35.92], [-0.0, 3.94, 35.4], [1.71, 4.93, 33.67], [-0.0, 3.94, 33.16], [0.0, 5.86, 31.23], [1.71, 4.93, 29.2], [0.0, 3.94, 28.66], [-1.7, 4.93, 53.64], [3.4, 3.95, 53.0], [0.0, 0.02, 51.08], [-1.7, 4.93, 49.17], [3.4, 3.94, 48.64], [-1.7, 4.93, 46.91], [3.4, 3.94, 46.39], [-0.0, 0.02, 44.47], [-1.7, 4.93, 42.54], [3.4, 3.94, 42.02], [-1.7, 4.93, 40.28], [3.4, 3.94, 39.77], [-0.0, 0.02, 37.84], [-1.7, 4.93, 35.92], [3.4, 3.94, 35.4], [-1.71, 4.93, 33.67], [3.4, 3.95, 33.13], [0.0, 0.02, 31.18], [-1.71, 4.93, 29.2], [3.4, 3.88, 28.74], [3.4, 1.98, 53.64], [1.7, 1.0, 53.0], [1.7, 2.97, 51.08], [3.4, 1.98, 49.17], [1.7, 1.0, 48.64], [3.4, 1.98, 46.91], [1.7, 1.0, 46.39], [1.7, 2.96, 44.47], [3.4, 1.98, 42.54], [1.7, 1.0, 42.02], [3.4, 1.98, 40.28], [1.7, 1.0, 39.77], [1.7, 2.96, 37.84], [3.4, 1.98, 35.92], [1.7, 1.0, 35.4], [3.4, 1.98, 33.65], [1.7, 1.0, 33.13], [1.66, 2.99, 31.23], [3.4, 1.98, 29.49], [1.75, 1.03, 28.74], [-0.0, 1.98, 53.64], [5.1, 1.0, 53.0], [-1.7, 2.97, 51.08], [-0.0, 1.98, 49.17], [5.1, 1.0, 48.64], [-0.0, 1.98, 46.91], [5.1, 1.0, 46.39], [-1.7, 2.96, 44.47], [-0.0, 1.98, 42.54], [5.1, 1.0, 42.02], [-0.0, 1.98, 40.28], [5.1, 1.0, 39.77], [-1.7, 2.96, 37.84], [-0.0, 1.98, 35.92], [5.1, 1.0, 35.4], [-0.0, 1.97, 33.67], [5.1, 1.0, 33.13], [-1.66, 2.99, 31.23], [0.0, 1.97, 29.2], [5.05, 1.03, 28.74]], "largest_force_eV_per_A": 0.017}, "notes_on_the_results": {"warnings": ["In the slab of Hf₂N₂S, the elements' potentials have shifted from the bulk's by amounts that differ by 0.50 eV, and their mean places its edges.", "In r²SCAN's narrower gaps the two crystals' bands overlap, so charge that passes between them may make the offsets too small."]}, "run_times": ["structure search with the learned potential PET-MAD and D3 (116 atoms): 195 s on 16 vCPUs (AMD EPYC).", "r²SCAN+rVV10 potentials and edges of a bulk crystal in our DFT code, 2 runs (5 to 9 atoms): 5 to 6 s each on 16 vCPUs (AMD EPYC).", "HSE06 band edges of a bulk crystal in our DFT code, 2 runs (5 to 9 atoms): 7 to 10 s each on 16 vCPUs (AMD EPYC).", "r²SCAN+rVV10 relaxation of a slab in our DFT code, 3 runs (36 to 116 atoms): 33 to 556 s each on 16 vCPUs (Intel Xeon).", "r²SCAN+rVV10 single point of a slab in our DFT code, 3 runs (36 to 116 atoms): 29 to 344 s each on 16 vCPUs (Intel Xeon)."]}